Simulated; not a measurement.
{"property": "local vibrational modes of a defect", "host": "4H-SiC", "formula": "SiC", "defect": "N on a site of C", "symbol": "N_C", "charge": "+1", "space_group_of_the_host": "P6_3mc", "series": ["Local modes of an atom on a site of C in 4H-SiC", "Local modes of N_C in 4H-SiC, by charge", "Local modes of N_C(+1) across hosts"], "method": "Every value is calculated by DFT, and not measured, in the plane-wave PAW program VASP 6.6.1, and is in the meta-GGA r²SCAN unless it's under another method's name. The cell has 96 sites, on the lattice of r²SCAN in our DFT code, with one mean-value k-point, a cutoff of 500 eV and the PAW files C_GW_new, N_GW_new and Si. Its charge has a uniform background, and its forces no correction for that. Each run began with a rough one in PBEsol, from neutral atoms, whose mismatch in charge can set off a BRMIX warning there. The form and spin that it starts from were the lowest at this charge in HSE06, in a search of many sites, shapes and spins in our DFT code, on an earlier build, in which this charge is stable for some Fermi levels. That leaves out states whose carrier spreads into the host's bands. Such a search misses a lower form in about 4% of cases. r²SCAN relaxed that start, and moved the light atom (N#1) by ±0.02 Å along three axes. The other force constants began as the perfect supercell's in r²SCAN, with guessed springs for new bonds. Those that a local mode needs were then calculated, by further moves along it, until at least 95% of it lay along calculated moves. That analysis is by our own code. To compare methods, the screened hybrid HSE06 and the GGAs PBEsol and RPBE were each set to relax the defect in that cell, and to move one light atom there along its stiffest axis. As a check, r²SCAN did the same in a larger cell, of 160 sites. All keep that one lattice. Each method's own would change its values. There is no dispersion term, spin–orbit coupling, temperature or zero-point expansion of the lattice.", "lab_check": "For modes of heavier atoms, r²SCAN passed a check against 45 measured lines in semiconductors, with none in an oxide. It found no mode for one. Its harmonic values of the rest were 2.0% off on average and 9% at worst, and its changes between defects in one host were 8% off, with the right sign in 269 of the 270 that were over 3%. HSE06 was about 2% off, and PBEsol and RPBE 3 to 4% too low. Over both H and heavier atoms, 45 isotope shifts were 4.6% off. Most of the measured lines were read in abstracts, reviews and tables, and no mode in a gap of the host's bands was among them.", "known_error": "In 95 defects in oxides, nitrides and other crystals with wide gaps, a cell of about twice this size changed local modes by 0.5% on average and 2.6% at most, but for one that relaxed otherwise. A 2×2×2 k-mesh changed those of about 120 defects by 0.2% on average and 3% at most. Harder PAW files at 950 eV changed 115 defects' modes by 0.5% on average and 7% at most. Moving every atom changed three defects' by at most 0.2%. A mode near a band's edge can count as local in one cell and not in another, and one can be missed if it's weakly localised, above all in a gap, or if it lies mostly on a displaced neighbour. Under 1,000 cm⁻¹ HSE06's values, which come from its forces, are now and then rough. ", "definitions": "A local mode here lies outside the perfect crystal's phonon bands (over 1% above their top, or in a gap and 2.5% clear of them), and has at least 30% of its kinetic energy on the light atoms and their neighbours. The defect's other atoms may have modes of their own, which are given apart, and only where they were calculated and lie over 2% above the bands. The point group is that of the atoms within about 3 Å of the defect, to 0.05 Å. Modes that it makes degenerate are given as one, at their mean, since the cell's shape and its k-points can split them, and can lower the point group too. Wavenumbers are harmonic unless they're called anharmonic, and are for each element's commonest isotope. Whether a mode shows in infrared absorption or Raman scattering isn't calculated. A light atom's force constants and own wavenumbers are with every other atom held, along its three principal axes, and aren't lines of a spectrum. Its quartiles are those of the wavenumbers among which its kinetic energy along that axis is shared once all atoms move. Inside the host's bands these are rough, since they rest mostly on the perfect crystal's force constants, and are no sharp lines. A small v is a vacancy.", "structure_in_r²SCAN": {"shape": "One N lies on a 4-fold site of C, with 4 Si at 1.91 to 1.92 Å.", "point_group": "C3v", "atoms_Å": {"N#1": "0.000 0.000 0.000", "Si#2": "0.000 -1.798 0.632", "Si#3": "1.558 0.901 0.632", "Si#4": "-1.559 0.902 0.632", "Si#5": "0.000 0.001 -1.918"}, "largest_force_left_eV/Å": 0.005}, "electrons_in_r²SCAN": {"net_spin_μB": 0, "least_gap_within_one_spin_at_the_k_point_eV": 3.1, "energies_of_other_net_spins_above_it_unrelaxed_eV": {"2 μB": 3.07}}, "top_of_the_host's_phonon_bands_in_r²SCAN": "956 cm⁻¹, from the force constants of a perfect cell of 160 sites. Those lack the long-range field of the longest longitudinal optical waves, which may lie higher, or in a gap. Without that field a gap among the optical bands can also close, and a mode in it then isn't listed.", "local_modes": "In r²SCAN none was found about N#1, whose motion is shared among the host's own modes, or only weakly localised.", "light_atoms_in_r²SCAN": [{"atom": "N#1", "neighbours_Å": {"Si#2": 1.906, "Si#3": 1.908, "Si#4": 1.909, "Si#5": 1.918}, "principal_axes": [{"axis": "-0.36 -0.93 -0.06", "force_constant_eV/Å²": 18.5, "own_wavenumber_cm⁻¹": 600, "quartiles_cm⁻¹": [580, 620, 620]}, {"axis": "0.69 -0.31 0.66", "force_constant_eV/Å²": 18.4, "own_wavenumber_cm⁻¹": 598, "quartiles_cm⁻¹": [580, 610, 620]}, {"axis": "0.63 -0.20 -0.75", "force_constant_eV/Å²": 18.3, "own_wavenumber_cm⁻¹": 596, "quartiles_cm⁻¹": [580, 620, 620]}]}], "own_wavenumber_of_N#1_along_its_stiffest_axis": {"by_method_cm⁻¹": {"r²SCAN": 600, "HSE06": 610, "PBEsol": 590, "RPBE": 593, "r²SCAN in the larger cell": 597}, "methods'_range_as_%_of_their_mean": 3.3}, "bonds_by_method_Å": {"mean from N#1 to Si#2, Si#3, Si#4 and Si#5": {"r²SCAN": 1.91, "HSE06": 1.908, "PBEsol": 1.908, "RPBE": 1.91, "r²SCAN in the larger cell": 1.911}}, "host_crystal": {"primitive_cell_Å": ["3.0779 0.0000 0.0000", "-1.5390 2.6655 0.0000", "0.0000 0.0000 10.0772"], "supercell_matrices": {"96 sites": [[4, 2, 0], [-2, 2, 0], [1, 2, 1]]}}, "run_times": ["r²SCAN relaxation, force constants and local modes, in VASP, in the small cell (96 atoms): 1,073 s on 16 vCPUs (AMD EPYC).", "HSE06 relaxation and displacements, in VASP, in the small cell (96 atoms): 531 s on 32 vCPUs (AMD EPYC).", "PBEsol relaxation and displacements, in VASP, in the small cell (96 atoms): 128 s on 16 vCPUs (AMD EPYC).", "RPBE relaxation and displacements, in VASP, in the small cell (96 atoms): 140 s on 16 vCPUs (AMD EPYC).", "r²SCAN relaxation and displacements, in VASP, in the main cell (160 atoms): 710 s on 16 vCPUs (AMD EPYC).", "r²SCAN single point at another spin, in VASP, in the small cell (96 atoms): 112 s on 16 vCPUs (AMD EPYC)."]}